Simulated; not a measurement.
{"series": "Defects on a site of B in zinc-blende BAs, at the charge +1", "what_changes": "the guest", "about": "These values are gathered from the members' own records, and the series may have further members that aren't given here. A pair of members is compared in the methods that have both. The methods disagree on it if two put it in opposite orders, each by more than any stated margin, and it's otherwise too close to tell if one is within that margin. Signs are counted likewise. A percentage is null where the mean size is within the margin. Agreement between methods doesn't show that they're right.", "quantities": [{"quantity": "the relaxation volume with the Fermi level tied to the conduction band's edge, in Å³", "methods_and_checks": ["Plane-wave PAW DFT, from supercells' stresses, with each method on its own lattice. Against measurements, and as a share of their mean size, HSE06 missed the volumes of 12 dopants in Si, Ge, GaAs and diamond by 20% on average, the pressure shifts of 16 levels in Si, Ge, GaAs and InP by 19%, and the traceless dipoles of 6 defects in Si and diamond by 26%, with every clear sign right. Most of those levels' shifts are largely the band's own. No other host was checked, and so no oxide or nitride."], "members": [{"member": "As on a site of B", "HSE06": 16.5, "DD-r²SCAN": 16.8, "r²SCAN": 17.0}, {"member": "Bi on a site of B", "HSE06": 27.4, "DD-r²SCAN": 28.1, "r²SCAN": 28.5, "HSEsol": 26.6}, {"member": "Cr on a site of B", "HSE06": 14.9, "DD-r²SCAN": 14.8, "r²SCAN": 14.5}, {"member": "Ge on a site of B", "HSE06": 15.2, "DD-r²SCAN": 15.1, "r²SCAN": 15.3}, {"member": "Mn on a site of B", "HSE06": 15.5, "DD-r²SCAN": 15.2, "r²SCAN": 14.4}, {"member": "Sb on a site of B", "HSE06": 24.0, "DD-r²SCAN": 24.6, "r²SCAN": 24.9}, {"member": "Sc on a site of B", "HSE06": 19.0, "DD-r²SCAN": 19.4, "r²SCAN": 19.3}, {"member": "Si on a site of B", "HSE06": 12.9, "DD-r²SCAN": 13.0, "r²SCAN": 13.1}, {"member": "Sn on a site of B", "HSE06": 23.3, "DD-r²SCAN": 23.7, "r²SCAN": 24.0}, {"member": "Ti on a site of B", "HSE06": 13.1, "DD-r²SCAN": 13.6, "r²SCAN": 13.7}], "agreement": {"margin": 0.7, "all methods": {"on_each_member's_sign": {"agree": 10, "disagree": 0}, "on_each_pair's_order": {"agree": 39, "disagree": 0, "too_close_to_tell": 6}}, "DD-r²SCAN against HSE06": {"on_each_member's_sign": {"agree": 10, "disagree": 0}, "on_each_pair's_order": {"agree": 40, "disagree": 0, "too_close_to_tell": 5}, "mean_difference": 0.25, "mean_absolute_difference_as_percent_of_the_mean_size": 1.9, "mean_absolute_difference_in_changes_between_members_as_percent_of_their_mean_size": 6.9}, "r²SCAN against HSE06": {"on_each_member's_sign": {"agree": 10, "disagree": 0}, "on_each_pair's_order": {"agree": 39, "disagree": 0, "too_close_to_tell": 6}, "mean_difference": 0.29, "mean_absolute_difference_as_percent_of_the_mean_size": 3.2, "mean_absolute_difference_in_changes_between_members_as_percent_of_their_mean_size": 12.7}}}]}